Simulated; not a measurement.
{"series": "Pairs of Al on a site of Zr with a defect on a site of O in monoclinic ZrO2, at the charge +3", "what_changes": "the partner", "about": "These values are gathered from the members' own records, and the series may have further members that aren't given here. A pair of members is compared in the methods that have both. The methods disagree on it if two put it in opposite orders, each by more than any stated margin, and it's otherwise too close to tell if one is within that margin. Signs are counted likewise. A percentage is null where the mean size is within the margin. Agreement between methods doesn't show that they're right.", "quantities": [{"quantity": "the relaxation volume with the Fermi level tied to the conduction band's edge, in Å³", "methods_and_checks": ["Plane-wave PAW DFT, from supercells' stresses, with each method on its own lattice. Against measurements, and as a share of their mean size, HSE06 missed the volumes of 12 dopants in Si, Ge, GaAs and diamond by 20% on average, the pressure shifts of 16 levels in Si, Ge, GaAs and InP by 19%, and the traceless dipoles of 6 defects in Si and diamond by 26%, with every clear sign right. Most of those levels' shifts are largely the band's own. No other host was checked, and so no oxide or nitride."], "members": [{"member": "C on a site of O", "HSE06": 2.6, "DD-r²SCAN": 2.0, "r²SCAN": 2.2}, {"member": "N on a site of O", "HSE06": 0.6, "DD-r²SCAN": 0.0, "r²SCAN": 0.1}], "agreement": {"margin": 0.7, "all methods": {"on_each_member's_sign": {"agree": 1, "disagree": 0, "too_close_to_tell": 1}, "on_each_pair's_order": {"agree": 1, "disagree": 0}}, "DD-r²SCAN against HSE06": {"on_each_member's_sign": {"agree": 1, "disagree": 0, "too_close_to_tell": 1}, "on_each_pair's_order": {"agree": 1, "disagree": 0}, "mean_difference": -0.6, "mean_absolute_difference_as_percent_of_the_mean_size": 37.5, "mean_absolute_difference_in_changes_between_members_as_percent_of_their_mean_size": 0.0}, "r²SCAN against HSE06": {"on_each_member's_sign": {"agree": 1, "disagree": 0, "too_close_to_tell": 1}, "on_each_pair's_order": {"agree": 1, "disagree": 0}, "mean_difference": -0.45, "mean_absolute_difference_as_percent_of_the_mean_size": 28.1, "mean_absolute_difference_in_changes_between_members_as_percent_of_their_mean_size": 5.0}}}]}